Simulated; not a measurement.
{"film": "amorphous In–Ga oxide (In:Ga = 1:5)", "defect": "one H in an oxygen vacancy", "series": "Single H atoms in oxygen vacancies in amorphous In–Ga oxide (In:Ga = 1:5), from site to site", "method": "Plane-wave PAW DFT in our DFT code, at the one k-point (¼, ¼, ¼) and at the film's own fixed lattice. r²SCAN found the structures, with the middle of a smooth cutoff at 330 eV in the searches and then at 540 eV. HSE06, DD-PBE0 and HISS are single points at those structures, at 510 eV. DD-PBE0 has 1/ε∞ = 0.298 of exact exchange, by the film's calculated ε∞, and HISS is a double range-separated hybrid. An even number of electrons was relaxed without spin, and then tested for a lower magnetic state in r²SCAN, but in the hybrids only at saddles with a narrow gap. \"HSE06, relaxed\" is no single point, but has each structure converged again in HSE06. At each charge DFT relaxed starting structures about the site, and for a full shell that stayed there a learned potential proposed more. The lowest form at the site was taken, which needn't be the lowest in the cell. Where hops were searched, it then settled, step by step, into any lower minimum that it reaches with its electrons kept, either over less than 0.2 eV or, if that minimum is no hop away, by a way no higher than its lowest hop. Values are for the settled form unless they say otherwise. Only forms with the H on metal were searched, and a hydroxyl beside trapped electrons may lie lower. Further electrons count as the defect's if a metal within 4.2 Å of the H has a good share of them, so their trap may be a new bond beside it. Some starts at −1 moved metals or an O by 1 to 3 Å to make room for one, and how fast such a form arises is unknown. The learned potential followed up only the first round of those starts, and only where that gave a new or lower form. A hop moves an O or H by over 1.5 Å to another site, or changes what an H is bonded to. It keeps any trapped electrons at every minimum and saddle on its way, and in r²SCAN has a barrier back of at least 0.15 eV. Its barrier is r²SCAN's highest saddle over the start, with no zero-point energy or correction for images. Where it has several, those within 0.1 eV of that one were tested too, and some lower ones, as where its prefactor is large. Its rate adds the waiting time over any of them that lengthens the wait by a quarter or more in some method. An untested one may still be the slowest. A rate is along that one way, and counts no time in any minimum but the start. A hop's end may fall further. A single hop may be undone, so these aren't the activation energies of diffusion. Climbing-image nudged elastic bands (NEBs) ran towards the likeliest neighbouring minima. A saddle was sought at each hump, and any that converged was relaxed down both sides, until saddles, or NEBs with no hump, joined the two ends, or a few rounds had run. The lowest hops found are given, with each sort of end in turn. Rates are from harmonic transition-state theory with quantum modes and no thermal expansion, times Skodje and Truhlar's tunnelling factor for a parabolic barrier. A prefactor is one saddle's rate divided by exp(−barrier/kT), so it includes the zero-point energy, which the barrier leaves out. Every method's rate has r²SCAN's prefactor, in which any other mode within 15 cm⁻¹ of zero counts as 15. The modes are the whole cell's, at the lower cutoff. Structures and charges are r²SCAN's. In, Ga and Zn count as bonded to O within 2.65, 2.35 and 2.5 Å, and to H within 2.45, 2.2 and 2.25. A bond to O is broken or made if it passes that by 0.15 Å on both sides. Coordinates are in Å from the O, the vacant site, the H or the middle of two H.", "film's_making": "The film is modelled by 8 cubic, periodic and stoichiometric cells of 180 atoms, with no surface and no hydrogen of their own. A learned potential cooled each from a melt, at 10 K/ps from 1,900 to 700 K, at no pressure. r²SCAN relaxed the cells to zero pressure, though a cube keeps a shear stress of about 1 GPa, and aged them: it put a vacancy (neutral, and +2) or a proton at each O, or a hydride beside each metal atom, relaxed, undid that and relaxed again, and kept any form that was over 0.04 eV lower with no O–O or metal–metal bond. A wider search can still find lower ones. A sputtered or ALD film isn't made so, and its structure may differ.", "known_errors": "At 34 sites r²SCAN's search was repeated with twice the effort and another seed. Of their 50 lowest barriers, 37 stayed within 0.05 eV. The rest moved by a median of 24%, and three several-fold, mostly as the defect began in another form. At the full cutoff and with opposite finite differences, 12 hops' r²SCAN prefactors moved by 0.08 of a decade (root mean square; 20%), but the harmonic approximation itself wasn't tested. Converged again in cells eight times as large, in r²SCAN at the lower cutoff, 61 barriers moved by 0.10 eV (root mean square; 12% of their mean), and most where the defect rearranges the film widely. Nine more had saddles whose filled level lay over r²SCAN's conduction edge or within 0.3 eV of it, and at least four of those ionised. Even with their electrons kept at the defect, the nine fell by 25% on average (17% in HSE06 at those structures), and two by over 75%. At the same structures, 31 r²SCAN barriers differed in VASP by 0.05 eV (root mean square; 6%). Against the RPA at the same structures, 36 barriers of defects with H were on average 12% lower in r²SCAN, and 7 to 8% in HSE06 and DD-PBE0, while HISS's scattered by 12%. For 24 of bare vacancies, the root mean square difference was 5% in HSE06 and DD-PBE0, 10% in r²SCAN and 14% in HISS.", "lab_check": "We found no measured barrier or rate that is known to be this defect's, so these values are unchecked. Models of films' anneals and transistors' drift that were built on like calculations have missed their tests against measurements.", "cell": {"atoms": "In12 Ga60 O108", "side_Å": 12.98, "film's_density_g/cm³": 5.5}, "site": "cell 8, site 99 (InGa2), an O that was chosen at random, apart from its cell's others", "charges": [{"charge": "+1", "start": {"vacant_O_site_in_the_perfect_film": {"its_metals_(and_how_many_O_each_has)": "Ga at 1.87 Å (4 O), Ga at 1.89 Å (5 O), In at 2.13 Å (5 O)", "Bader_charge_e": -1.31, "electron's_potential_energy_over_the_mean_at_O_eV": 0.09}, "hydrogen_is": "H on metal", "hydrogen": [{"nearest_O_Å": 2.49, "its_metals": "Ga at 1.55 Å (3 O)", "Bader_charge_e": -0.41}]}, "search": "66 relaxations at neighbouring places, 43 NEBs and 49 saddles", "hops": [{"hop": "H moves among the metals", "saddles_on_the_way": 1, "H_moves_Å": [2.33], "film's_change": {"furthest_move": "O by 0.67 Å", "move_over_0.5_Å": "3 O", "bonds_broken": "1 Ga–O", "bonds_made": "2 Ga–O"}, "saddle": {"its_unstable_mode_moves_most": "H", "hydrogen": [{"nearest_O_Å": 2.546, "its_metals": "Ga at 1.80 Å (4 O), Ga at 1.85 Å (4 O)", "Bader_charge_e": -0.49}], "atoms_within_3.5_Å_of_the_moving_H_xyz": "H 0.00 0.00 0.00; Ga -0.66 -0.71 -1.52; Ga 1.72 0.68 -0.10; O 2.16 -1.14 0.72; O -0.11 -2.41 -0.81; O 0.88 -0.06 -2.39; O -1.48 1.09 -1.87; O 1.00 2.29 -0.85; Ga 0.91 -2.54 0.69; Ga 0.16 1.71 -2.38; O -0.54 -0.59 2.83; Ga -2.20 -0.56 2.04; O -2.46 1.14 1.42; O 2.34 1.39 1.52; In -2.86 1.72 -0.49; O -2.30 -1.46 -2.02", "imaginary_wavenumber_cm⁻¹": 88}, "end": {"hydrogen_is": "H on metal", "hydrogen": [{"nearest_O_Å": 2.565, "its_metals": "Ga at 1.56 Å (4 O)", "Bader_charge_e": -0.4}]}, "end_over_the_start_eV": {"r²SCAN": 0.59, "HSE06": 0.67, "DD-PBE0": 0.71, "HISS": 0.77, "HSE06, relaxed": 0.67}, "barrier_eV": {"r²SCAN": 0.91, "HSE06": 0.98, "DD-PBE0": 1.02, "HISS": 1.12, "HSE06, relaxed": 0.98}, "barrier's_range_across_methods": {"eV": 0.21, "percent_of_their_mean": 21}, "zero-point_change_eV": -0.06, "rates": {"100 °C": {"prefactor_THz": 52.0, "log10_of_the_rate_per_second": {"r²SCAN": 1.4, "HSE06": 0.5, "DD-PBE0": -0.1, "HISS": -1.4, "HSE06, relaxed": 0.4}, "range_in_decades": 2.8, "H's_rate_over_D's": 1.2}, "250 °C": {"prefactor_THz": 38.0, "log10_of_the_rate_per_second": {"r²SCAN": 4.8, "HSE06": 4.1, "DD-PBE0": 3.7, "HISS": 2.8, "HSE06, relaxed": 4.1}, "range_in_decades": 2.0, "H's_rate_over_D's": 1.2}, "400 °C": {"prefactor_THz": 33.0, "log10_of_the_rate_per_second": {"r²SCAN": 6.7, "HSE06": 6.2, "DD-PBE0": 5.9, "HISS": 5.2, "HSE06, relaxed": 6.2}, "range_in_decades": 1.5, "H's_rate_over_D's": 1.1}}}, {"hop": "H moves among the metals", "saddles_on_the_way": 4, "H_moves_Å": [2.37], "film's_change": {"furthest_move": "O by 2.54 Å", "move_over_0.5_Å": "10 O, 3 Ga and 1 In", "bonds_broken": "2 In–O and 10 Ga–O", "bonds_made": "3 In–O and 9 Ga–O"}, "saddle": {"its_unstable_mode_moves_most": "O", "hydrogen": [{"nearest_O_Å": 2.554, "its_metals": "Ga at 1.60 Å (4 O), Ga at 2.18 Å (5 O)", "Bader_charge_e": -0.46}], "moving_O's_metals": "Ga at 1.78 Å (4 O), Ga at 1.81 Å (4 O)", "atoms_within_3.5_Å_of_the_moving_O_xyz": "O 0.00 0.00 0.00; Ga 1.44 0.94 -0.43; Ga -0.82 -1.60 0.16; O -0.87 -1.40 2.00; O 0.58 2.62 -0.18; Ga 0.36 -0.11 2.68; O 1.25 0.98 -2.32; Ga -1.11 2.61 0.76; O -2.54 -1.44 -0.56; O -2.22 1.99 -0.64; O 1.80 -1.26 2.28; O 3.02 1.07 0.45; O -0.27 -3.19 -0.56; Ga 0.26 -0.36 -3.27; Ga -2.22 1.07 -2.31; O 1.06 1.62 2.88; O 3.16 -1.40 -0.36", "imaginary_wavenumber_cm⁻¹": 137}, "end": {"hydrogen_is": "H on metal", "hydrogen": [{"nearest_O_Å": 2.454, "its_metals": "Ga at 1.57 Å (4 O)", "Bader_charge_e": -0.43}]}, "end_over_the_start_eV": {"r²SCAN": -0.32, "HSE06": -0.22, "DD-PBE0": -0.19, "HISS": -0.08, "HSE06, relaxed": -0.24}, "barrier_eV": {"r²SCAN": 0.94, "HSE06": 1.09, "DD-PBE0": 1.15, "HISS": 1.3, "HSE06, relaxed": 1.09}, "barrier's_range_across_methods": {"eV": 0.36, "percent_of_their_mean": 33}, "zero-point_change_eV": -0.06, "rates": {"100 °C": {"prefactor_THz": 46.0, "log10_of_the_rate_per_second": {"r²SCAN": 1.0, "HSE06": -1.1, "DD-PBE0": -1.8, "HISS": -3.9, "HSE06, relaxed": -1.1}, "range_in_decades": 4.9, "H's_rate_over_D's": 1.0}, "250 °C": {"prefactor_THz": 35.0, "log10_of_the_rate_per_second": {"r²SCAN": 4.5, "HSE06": 3.0, "DD-PBE0": 2.5, "HISS": 1.0, "HSE06, relaxed": 3.0}, "range_in_decades": 3.5, "H's_rate_over_D's": 1.0}, "400 °C": {"prefactor_THz": 31.0, "log10_of_the_rate_per_second": {"r²SCAN": 6.5, "HSE06": 5.3, "DD-PBE0": 4.9, "HISS": 3.8, "HSE06, relaxed": 5.3}, "range_in_decades": 2.7, "H's_rate_over_D's": 1.0}}}, {"hop": "from H on metal to a hydroxyl", "saddles_on_the_way": 1, "H_moves_Å": [1.96], "film's_change": {"furthest_move": "O by 0.69 Å", "move_over_0.5_Å": "2 O", "bonds_broken": "2 Ga–O", "bonds_made": "1 Ga–O"}, "saddle": {"its_unstable_mode_moves_most": "H", "hydrogen": [{"nearest_O_Å": 1.258, "next_O_Å": 2.53, "between_those_O_Å": 2.94, "nearest_O's_metals": "Ga at 1.87 Å (4 O), Ga at 1.93 Å (4 O)", "Bader_charge_e": 0.18}], "atoms_within_3.5_Å_of_the_moving_H_xyz": "H 0.00 0.00 0.00; O 0.86 -0.91 0.15; Ga -0.52 1.63 0.44; Ga 2.17 -0.23 -1.09; O 1.12 1.65 1.56; O -2.67 0.43 -0.61; Ga 0.79 -2.58 0.99; O 1.19 -0.13 -2.63; Ga 1.44 0.01 2.56; O -1.35 -1.73 -2.14; O -0.35 -0.59 3.02; O -1.78 1.86 1.86; Ga -2.20 -0.14 -2.33; Ga -3.10 -0.96 0.69; O 3.10 1.32 -0.77; Ga 0.28 -1.71 -3.01", "imaginary_wavenumber_cm⁻¹": 1179}, "end": {"hydrogen_is": "a hydroxyl", "hydrogen": [{"nearest_O_Å": 0.986, "next_O_Å": 2.76, "between_those_O_Å": 3.12, "nearest_O's_metals": "Ga at 1.90 Å (4 O), Ga at 2.01 Å (4 O)", "Bader_charge_e": 0.54}], "trapped_electrons": {"of_the_highest_filled_level": "Ga with 3 O has 26% (and gains 0.83 e)"}}, "end_over_the_start_eV": {"r²SCAN": 1.17, "HSE06": 1.3, "DD-PBE0": 1.43, "HISS": 1.68, "HSE06, relaxed": 1.28}, "barrier_eV": {"r²SCAN": 1.39, "HSE06": 1.52, "DD-PBE0": 1.61, "HISS": 1.81, "HSE06, relaxed": 1.52}, "barrier's_range_across_methods": {"eV": 0.42, "percent_of_their_mean": 27}, "zero-point_change_eV": -0.11, "rates": {"100 °C": {"prefactor_THz": 2300.0, "log10_of_the_rate_per_second": {"r²SCAN": -3.4, "HSE06": -5.2, "DD-PBE0": -6.5, "HISS": -9.1, "HSE06, relaxed": -5.2}, "range_in_decades": 5.7, "H's_rate_over_D's": 2.9}, "250 °C": {"prefactor_THz": 860.0, "log10_of_the_rate_per_second": {"r²SCAN": 1.6, "HSE06": 0.3, "DD-PBE0": -0.6, "HISS": -2.5, "HSE06, relaxed": 0.3}, "range_in_decades": 4.1, "H's_rate_over_D's": 2.1}, "400 °C": {"prefactor_THz": 560.0, "log10_of_the_rate_per_second": {"r²SCAN": 4.4, "HSE06": 3.4, "DD-PBE0": 2.7, "HISS": 1.2, "HSE06, relaxed": 3.4}, "range_in_decades": 3.2, "H's_rate_over_D's": 1.8}}}]}], "note_on_the_runs": "A run of rough relaxations has up to four, with the time of all and the steps of the longest.", "run_times": ["rough r²SCAN relaxations of a search, in our DFT code, 23 runs (180 atoms): 560 to 1,269 s each on 4 vCPUs (AMD EPYC, Intel Xeon).", "rough r²SCAN bands, with their saddles and descents, in our DFT code, 17 runs (180 atoms): 246 to 3,598 s each on 8 vCPUs (AMD EPYC, Intel Xeon).", "rough r²SCAN bands, with their saddles and descents, in our DFT code, 26 runs (180 atoms): 185 to 4,684 s each on 4 vCPUs (AMD EPYC, Intel Xeon).", "r²SCAN saddle search and single point, in our DFT code, 3 runs (180 atoms): 369 to 855 s each on 8 vCPUs (AMD EPYC, Intel Xeon).", "single points in HSE06, DD-PBE0, HISS, with the search for lower states, in our DFT code, 6 runs (180 atoms): 40 to 113 s each on one H100.", "HSE06 saddle search and single point, in our DFT code, 3 runs (180 atoms): 34 to 46 s each on one H100.", "r²SCAN relaxation and single point, in our DFT code, 3 runs (180 atoms): 180 to 662 s each on 8 vCPUs (AMD EPYC, Intel Xeon).", "HSE06 relaxation and single point, in our DFT code, 3 runs (180 atoms): 26 to 27 s each on one H100.", "the whole cell's rough r²SCAN force constants, by finite differences, in our DFT code, 5 runs (180 atoms): 201 to 306 s each on one H100.", "single points in r²SCAN, HSE06, DD-PBE0, HISS, with the search for lower states, in our DFT code, 2 runs (180 atoms): 46 to 49 s each on one H100."]}